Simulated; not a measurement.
{"formula": "Pt5Au3", "space_group": "Cmmm", "property": "orbital make-up of the electronic states", "method": {"name": "r²SCAN, with Löwdin's projections of the states", "program": "our DFT code", "known_error": "In our tests on 61 crystals, our DFT code and VASP agreed within 0.05 eV on a centre and 1 point on a share nine times in ten, but another choice of orbitals often changes a share by 10 to 60% of itself, and typically moves a centre by 0.1 eV, or by 0.3 for an early metal's d and 0.7 for a metal's p."}, "notes": ["Our DFT code projects the states on free atoms' orbitals, made orthogonal by Löwdin's method, and our own script averages over energy, so counts and shares are approximate.", "A shell's centre is the mean energy of the middle 80% of its filled states, over all its element's atoms, and its marks are the means around their 10% and 90% points. Its count includes its share of the bonds, so a formally empty shell has one too.", "Energies are from the Fermi level, and states are counted down to −12 eV. A shell may have gaps between its marks, so its centre is a mean and needn't be a level. Weight in a distant band can pull a mark far out, and the centre too.", "Densities of states are of both spins, and are converged to about 5%, except beside narrow peaks and in dips. Those at the Fermi level are averaged over about 0.1 eV, so beside a steep edge they take in its tail.", "The rest of the states lies in shells that aren't named, such as most elements' outer s, or in no orbital, as between the atoms. Most metals' empty p shells aren't projected on, so their neighbours' counts and shares take in part of that weight.", "These states are calculated without spin–orbit coupling, which would split Au 5d and Pt 5d."], "structure": {"cell": {"a": 8.104, "b": 8.01, "c": 3.96}, "sites": [["Pt", "2a", 0, 0, 0], ["Pt", "4e", 0.25, 0.25, 0], ["Pt", "4h", 0.2411, 0, 0.5], ["Au", "2b", 0.5, 0, 0], ["Au", "4j", 0, 0.2531, 0.5]], "relaxed_in": "r²SCAN", "starting_structure": "a guess, made by putting other elements into a known structure and scaling its cell"}, "values": {"filled_shells": {"Pt 5d": {"electrons_per_atom": 9.0, "centre_eV": -2.84, "lower_mark_eV": -5.8, "upper_mark_eV": -0.6}, "Au 5d": {"electrons_per_atom": 9.7, "centre_eV": -4.33, "lower_mark_eV": -6.3, "upper_mark_eV": -1.5}}, "states_at_the_fermi_level_per_eV_per_atom": 0.88, "mean_states_per_eV_per_atom_in_ranges_from_the_fermi_level": {"−1.5 to 0 eV": 1.4, "−0.3 to 0 eV": 1.03, "0 to 0.3 eV": 0.72, "0 to 1.5 eV": 0.4}, "shares_at_the_fermi_level_percent": {"Pt 5d": 80, "Au 5d": 10, "the rest": 10}, "states_at_the_fermi_level_per_eV_per_atom_of_its_element": {"Pt 5d": 1.13, "Au 5d": 0.24}}, "ground_state": {"method": "r²SCAN", "program": "our DFT code", "energy_above_hull_meV_per_atom": 67, "magnetic_order": "none"}, "notes_on_the_results": {"notes": ["Within 1.5 eV of the Fermi level the density of states, per eV and atom and averaged over about 0.1 eV, is highest (1.83) at −0.70 eV. Within 1.5 eV of the Fermi level it is lowest (0.20) at +1.40 eV."]}, "run_times": {"this_property": ["Our DFT code, r²SCAN single point with density of states (8 atoms, 324 k-points, 2,448-point k-mesh for the density of states): 21 s on 16 vCPUs (AMD EPYC)."]}}